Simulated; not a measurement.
{"formula": "RaTc2P2", "space_group": "I4/mmm", "property": "plasma frequency and Fermi velocity", "method": {"name": "r²SCAN", "program": "The DFT code and BoltzTraP2 26.3.1", "known_error": "In our tests on 28 metals, its plasma frequencies missed the measured ones by 13% in the median and were mostly too high, most of all in the magnets Fe and FeSn, at 1.7 and 2.6 times the measured."}, "notes": ["BoltzTraP2 interpolated the bands from 180 irreducible k-points. The sums over the Fermi surface are at 300 K, without spin–orbit coupling. The plasma frequency is Drude's, unscreened. All electrons are taken to have one mean free path λ, which isn't calculated. Correlations that make electrons heavier are left out.", "These are the figures of the magnetic order that is given, and can change much with that order.", "The remaining notes are on the crystal's structure and ground state.", "Nearly all the compounds of Ra from which the hull is built are copies of like elements' compounds, so a missing competing phase is likelier than usual."], "caution": "The crystal's structure or ground state is in some doubt; see the notes after the results.", "values": {"plasma_frequency_eV": 3.92, "rms_fermi_velocity_1e5_m_per_s": 4.58, "resistivity_times_mean_free_path_1e-16_ohm_m2": 15.2, "lowest_plasma_frequency_eV": 1.95, "highest_plasma_frequency_eV": 4.59, "resistivity_times_mean_free_path_along_best_axis_1e-16_ohm_m2": 11.1, "resistivity_times_mean_free_path_along_worst_axis_1e-16_ohm_m2": 58.6, "spin_polarisation_of_current_percent": -12}, "structure": {"cell": {"a": 4.054, "c": 12.887}, "sites": [["Ra", "2a", 0, 0, 0], ["Tc", "4d", 0, 0.5, 0.25], ["P", "4e", 0, 0, 0.3438]], "relaxed_in": "r²SCAN", "starting_structure": "a guess, made by putting other elements into another crystal's structure, with its cell estimated from like compounds, by learned potentials and a fit to DFT's volumes"}, "ground_state": {"method": "r²SCAN", "program": "dft", "energy_above_hull_meV_per_atom": 24, "magnetic_order": "ferromagnetic", "kind_of_order_is_decided_in_this_method": false}, "notes_on_the_results": {"notes": ["The plasma frequency is 4.59 eV in the ab plane and 1.95 along c, with a root mean square of 3.92.", "The resistivity times λ is 11.1 × 10⁻¹⁶ Ω m² in the ab plane and 58.6 along c, with a harmonic mean of 15.2.", "The mean plasma frequency is 2.60 eV for the majority spin and 2.93 eV for the minority spin, which add in squares. In these sums the two spins have 0.25 and 0.34 states per eV and atom, with root-mean-square velocities of 4.67 and 4.51 × 10⁵ m/s. With one relaxation time, the current's spin polarisation is 12%, in favour of the minority spin.", "The remaining notes are on the crystal's structure and ground state.", "The crystal lies 24 meV per atom above another structure of this formula, one built by analogy with a form of BaTc₂P₂, in space group Fddd.", "The magnetic order is undecided, since the lowest states are too close to rank with confidence. DFT often gives a metal weak moments that the real one lacks, so this one's may not be real."]}, "run_times": {"this_property": ["r²SCAN single point with band energies (5 atoms, 800 k-points, bands at 87 k-points, spin-polarised): 65 s on 4 vCPUs (Intel Xeon).", "r²SCAN single point with band energies, 2 runs (5 atoms, 800 k-points, spin-polarised): 21 s (bands at 180 k-points) and 24 s (bands at 320 k-points) on 16 vCPUs (Intel Xeon).", "BoltzTraP2, band interpolation and Boltzmann transport, 2 runs (5 atoms, 12 bands): 8 s (87 irreducible k-points) and 14 s (180 irreducible k-points) on 4 vCPUs (Intel Xeon).", "Together these used 18 vCPU-minutes."]}}